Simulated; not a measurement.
{"film": "amorphous Ga–Zn oxide (Ga:Zn = 1:1)", "defect": "one Cl in place of an O", "series": "Cl atoms in place of O in amorphous Ga–Zn oxide (Ga:Zn = 1:1), from site to site", "method": "Plane-wave PAW DFT in our DFT code, at the one k-point (¼, ¼, ¼) and at the film's own fixed lattice. r²SCAN found the structures, with the middle of a smooth cutoff at 330 eV in the searches and then at 540 eV. HSE06, DD-PBE0 and HISS are single points at those structures, at 510 eV. DD-PBE0 has 1/ε∞ = 0.306 of exact exchange, by the film's calculated ε∞, and HISS is a double range-separated hybrid. An even number of electrons was relaxed without spin, and then tested for a lower magnetic state in r²SCAN, but not in the hybrids. \"HSE06, relaxed\" is no single point, but has each structure converged again in HSE06. At each charge DFT relaxed starting structures about the site. Where a first round of those gave a form of the wanted sort, with an even number of electrons, a learned potential proposed more. The lowest form of that sort was taken, which needn't be the lowest in the cell. Where hops were searched, it then settled, step by step, into any lower minimum that it reaches with its charge kept, either over less than 0.2 eV or, if that minimum is no hop away, by a way no higher than its lowest hop. The film wasn't annealed about it. At +1 it's the ion Cl⁻ at the chosen O's site, or within 2.5 Å of it. At −1, r²SCAN searched for a form that traps two further electrons on metals, of which one lies within 4.2 Å of that site or of the ion. Where there is none, or the level (+1/−1) lies over the conduction edge, it's a shallow donor as far as this search shows, and any such trap is at most metastable. Its starts had the ion at or beside its site, so that form and level are for an ion that has had no time to diffuse away. Parting into a neutral vacancy and a distant ion is often lower, and is estimated apart, where both were calculated. That adds the vacancy's formation energy to that of the added ion that is its cell's lowest in r²SCAN, with no interaction or barrier. Charge 0 wasn't searched, since all three traps of one electron that we tested gave it to the band in a larger cell. A hop moves the defect by over 1.5 Å, or changes which anions are bonded to each other. It keeps its charge all the way, and in r²SCAN has a barrier back of at least 0.15 eV. Ways on which the charge leaves for a band weren't aimed at, and don't count. A move of under 2.5 Å counts only if the ion both loses a metal and gains one. Changing places with an O was hardly searched. A hop may only cross the void that it's in, and leaving that can take several times as much, so the lowest doesn't show how mobile it is. Its hops were aimed at places between the film's atoms. Most leave its own site vacant, though an O may move in. Those by way of a second vacancy, which may be far lower, weren't searched. A hop's barrier is r²SCAN's highest saddle over the start, with no zero-point energy or correction for images. Where it has several, those within 0.1 eV of that one were tested too, and some lower ones, as where its prefactor is large. Its rate adds the waiting time over any of them that lengthens the wait by a quarter or more in some method. An untested one may still be the slowest. A rate is along that one way, and counts no time in any minimum but the start. A hop's end may fall further. A single hop may be undone, so these aren't the activation energies of diffusion. Climbing-image nudged elastic bands (NEBs) ran towards the likeliest neighbouring minima. A saddle was sought at each hump, and any that converged was relaxed down both sides, until saddles, or NEBs with no hump, joined the two ends, or a few rounds had run. The lowest hops found are given, with each sort of end in turn. Rates are from harmonic transition-state theory with quantum modes and no thermal expansion, times Skodje and Truhlar's tunnelling factor for a parabolic barrier. A prefactor is one saddle's rate divided by exp(−barrier/kT), so it includes the zero-point energy, which the barrier leaves out. Every method's rate has r²SCAN's prefactor, in which any other mode within 15 cm⁻¹ of zero counts as 15. The modes are the whole cell's, at the lower cutoff. Structures and charges are r²SCAN's. A way that was still unjoined after a few rounds of NEBs was dropped, unless those put it under every joined hop, in which case more were run. In, Ga and Zn count as bonded to O, F or N within 2.65, 2.35 and 2.5 Å, and to Cl within 0.35 more. Two anions are bonded within 2.1 Å, or 2.3 with Cl. A metal's count of O leaves out an added O₂. Its bond to O is broken or made if it passes that length by 0.15 Å on both sides.", "film's_making": "The film is modelled by 8 cubic, periodic and stoichiometric cells of 162 atoms, with no surface and no hydrogen of their own. A learned potential cooled each from a melt, at 10 K/ps from 1,900 to 700 K, at no pressure. r²SCAN relaxed the cells to zero pressure, though a cube keeps a shear stress of about 1 GPa, and aged them: it put a vacancy (neutral, and +2) or a proton at each O, or a hydride beside each metal atom, relaxed, undid that and relaxed again, and kept any form that was over 0.04 eV lower with no O–O or metal–metal bond. A wider search can still find lower ones. A sputtered or ALD film isn't made so, and its structure may differ.", "known_errors": "At 14 sites of seven such defects in two compositions, r²SCAN's search was repeated with about twice the starts and paths. Two, of F and Cl in an O's place, found lower starts and hadn't ended. Of the others' 14 lowest barriers, eight stayed within 0.05 eV, and six fell, by 3 to 23%, so a lower hop is often missed. Converged again in cells four times as large, in r²SCAN at the lower cutoff, 13 barriers moved by 0.06 eV (root mean square; 4% of their mean), and one of them by about 20%. Another, which moves 26 atoms, didn't converge there. At the same structures, 94 r²SCAN barriers, none of them O₂'s, differed in VASP by 0.05 eV (root mean square; 4% of their mean), and the oxide ion's by 9%. Against the RPA at the same structures, 131 barriers of F, Cl, N₂ and the oxide ion differed by 8% in r²SCAN, 4% in HSE06, 5% in DD-PBE0 and 14% in HISS (root mean squares, over their mean of 1.3 eV). These defects' prefactors weren't tested, and nor was the harmonic approximation.", "lab_check": "We know of no measured barrier or rate that is surely this defect's, so these values are unchecked.", "cell": {"atoms": "Ga36 Zn36 O90", "side_Å": 12.53, "film's_density_g/cm³": 5.17}, "site": "cell 2, site 115 (Ga2Zn), an O that was chosen at random, apart from its cell's others", "charges": [{"charge": "+1", "start": {"it_is": "a chloride ion", "its_anions": [{"atom": "Cl", "its_metals_(and_how_many_O_each_has)": "Zn at 2.30 Å (3 O), Ga at 2.56 Å (4 O), Zn at 2.77 Å (4 O)", "Bader_charge_e": -0.66}]}, "search": "18 relaxations at neighbouring places, 12 NEBs and 7 saddles, some of which may be the same", "hops": [{"hop": "Cl moves to another place", "its_move_Å": 4.96, "its_metals": {"kept": "none", "lost": "GaZn2", "gained": "GaZn3"}, "from_its_site_at_the_start_and_the_end_Å": [1.2, 5.4], "an_O_ends_within_1_Å_of_where_it_was": false, "saddles_on_the_way": 3, "film's_change": {"furthest_move": "Cl by 4.96 Å", "move_over_0.5_Å": "1 Cl, 8 O, 1 Zn and 1 Ga", "bonds_broken": "1 Ga–O and 6 Zn–O", "bonds_made": "2 Ga–O and 5 Zn–O"}, "saddle": {"its_unstable_mode_moves_most": "Cl", "its_anions": [{"atom": "Cl", "its_metals_(and_how_many_O_each_has)": "Zn at 2.28 Å (3 O), Zn at 2.41 Å (4 O), Ga at 2.65 Å (4 O)", "Bader_charge_e": -0.65}], "atoms_within_3.5_Å_of_the_moving_Cl_xyz": "Cl 0.00 0.00 0.00; Zn -0.58 0.72 -2.09; Zn -0.69 -1.87 1.36; Ga 2.34 -0.33 1.19; O 1.37 -2.02 1.13; O -2.16 1.55 -1.00; O -2.67 -0.74 1.06; O 2.64 1.32 0.55; Ga -2.81 1.09 0.61; O 1.37 1.08 -2.55; Ga 1.60 -2.60 -0.65; O -0.48 -1.28 3.21; O 0.09 -3.13 -1.55; O -2.14 1.65 2.23", "imaginary_wavenumber_cm⁻¹": 50}, "end": {"it_is": "a chloride ion", "its_anions": [{"atom": "Cl", "its_metals_(and_how_many_O_each_has)": "Zn at 2.34 Å (3 O), Ga at 2.50 Å (4 O), Zn at 2.64 Å (4 O), Zn at 2.85 Å (3 O)", "Bader_charge_e": -0.65}]}, "end_over_the_start_eV": {"r²SCAN": 0.24, "HSE06": 0.24, "DD-PBE0": 0.23, "HISS": 0.21, "HSE06, relaxed": 0.24}, "barrier_eV": {"r²SCAN": 1.3, "HSE06": 1.37, "DD-PBE0": 1.42, "HISS": 1.57, "HSE06, relaxed": 1.37}, "barrier's_range_across_methods": {"eV": 0.27, "percent_of_their_mean": 20}, "zero-point_change_eV": -0.07, "rates": {"100 °C": {"prefactor_THz": 120.0, "log10_of_the_rate_per_second": {"r²SCAN": -3.5, "HSE06": -4.4, "DD-PBE0": -5.2, "HISS": -7.2, "HSE06, relaxed": -4.5}, "range_in_decades": 3.7}, "250 °C": {"prefactor_THz": 91.0, "log10_of_the_rate_per_second": {"r²SCAN": 1.4, "HSE06": 0.8, "DD-PBE0": 0.2, "HISS": -1.2, "HSE06, relaxed": 0.7}, "range_in_decades": 2.6}, "400 °C": {"prefactor_THz": 81.0, "log10_of_the_rate_per_second": {"r²SCAN": 4.2, "HSE06": 3.7, "DD-PBE0": 3.3, "HISS": 2.1, "HSE06, relaxed": 3.6}, "range_in_decades": 2.1}}}], "barriers_of_the_other_hops_that_were_found,_in_r²SCAN_at_the_lower_cutoff_eV": [1.84], "notes": ["r²SCAN's search also met a minimum 0.23 eV under the start, with the defect 5.1 Å away and 9 of the atoms moved by over 0.5 Å."]}], "note_on_the_runs": "A run of rough relaxations has up to four, with the time of all and the steps of the longest.", "run_times": ["rough r²SCAN relaxations of a search, in our DFT code, 5 runs (162 atoms): 297 to 767 s each on 4 vCPUs (AMD EPYC, AMD EPYC 9755).", "rough r²SCAN bands, with their saddles and descents, in our DFT code, 12 runs (162 atoms): 179 to 7,853 s each on 4 vCPUs (AMD EPYC, AMD EPYC 9755, Intel Xeon).", "r²SCAN saddle search and single point, in our DFT code (162 atoms): 227 s on 8 vCPUs (AMD EPYC 9755).", "single points in HSE06, DD-PBE0, HISS, with the search for lower states, in our DFT code, 2 runs (162 atoms): 37 to 44 s each on one H100.", "HSE06 saddle search and single point, in our DFT code (162 atoms): 23 s on one H100.", "r²SCAN relaxation and single point, in our DFT code (162 atoms): 209 s on 8 vCPUs (AMD EPYC 9755).", "HSE06 relaxation and single point, in our DFT code (162 atoms): 24 s on one H100.", "the whole cell's rough r²SCAN force constants, by finite differences, in our DFT code, 2 runs (162 atoms): 186 to 202 s each on one H100."]}